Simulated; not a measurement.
{"reaction": "Pt(CH3)CpCl2 + HCl → PtCpCl3 + CH4", "what": "Protolysis in the gas: the Cl of HCl takes the place of CH3 on Pt, and that leaves with its H.", "abbreviations": {"Cp": "cyclopentadienyl, C5H5"}, "about": "One reaction of two uncharged molecules in the gas. The first is a precursor for atomic layer or chemical vapour deposition, a fragment of one or the product of its earlier exchanges, and the other a co-reactant, etchant, by-product or radical that it may meet. Such reactions run where doses overlap, and are only analogues of those on a surface. The reaction was listed by rule, so the same pair may react faster in another way, and its molecules may never have been made. Each is taken as a monomer, though some, such as BH3 and many of Al's, dimerise. Formulas show which atoms are joined, and no multiple bonds.", "method": {"program": "PySCF 2.15.1, in Gaussian basis sets with density fitting. Elements beyond Kr have scalar-relativistic core potentials, and lighter ones no relativity.", "search": "The learned potential OrbMol-v2 searched each molecule's shapes, conformers and spins. It sought the path from random guesses with the bonds half made, and by drawing the free molecules together, and followed each saddle down on both sides. Isomers of one complex are taken to interconvert freely.", "structures": "The lowest few forms of each molecule and the lowest path's saddles were relaxed in ωB97X-D3(BJ), in def2-TZVP with def2-SVP on C and H. So were that path's intermediates, and the reactants' complex and the deepest one where the potential binds them by over 34 kJ/mol, in one whole spin. That functional also gave the harmonic vibrations (by finite differences), the dipoles, the Mayer bond orders and the Hirshfeld charges, whose free atoms are spherical, spin-restricted Hartree–Fock ones.", "energies": "Single points on those structures in def2-TZVPD, with no counterpoise correction. ωB97M-V is the main method, and each molecule has the spin that is lowest in it. Open shells are unrestricted, and so is a singlet saddle, pair's complex or molecule with a partly filled d shell, where ωB97X-D3(BJ) finds that lower. Those states were tested for stability only in that functional, from which the others start. The d⁰ molecules of Cr, Ru and Os were tested too, unless a doubt says otherwise, but are taken as open shells only where all four functionals prefer that by 8 kJ/mol or more, since exact exchange favours it. Other singlet molecules are restricted and untested. r²SCAN has no exact exchange, and usually puts barriers too low. Spin–orbit coupling is left out, but for the levels of free O, OH and halogen atoms, which are from separate first-order PBE0 runs in our DFT code.", "CCSD(T)": "On restricted Hartree–Fock orbitals with a frozen core, in def2-TZVPP, plus MP2's change on going to def2-QZVPP. It isn't extrapolated to a complete basis. Transition metals' outer s and p shells, and the d shells of Ga to Br and In to I, are correlated in these valence bases with no counterpoise correction, which overbinds their saddles and complexes (by up to 26 kJ/mol, or 39%, in a few tests in MP2).", "thermal_terms": "Ideal gases at 1 bar, of rigid rotors with unscaled harmonic vibrations, each in one conformer. The entropy of modes under about 100 cm⁻¹ is damped by Grimme's formula. All the methods share these terms.", "rates": "Transition-state theory from the free reactants over each saddle, with Eckart's tunnelling. That is in series with their meeting, as hard spheres 5 Å across, and with the products' parting, by detailed balance with such a meeting (or for a single product, with its falling apart at kT/h). They're forward rates, in the limit of high pressure, with any complex in a steady state. An error of 10 kJ/mol changes one eightfold at 300 °C. The shared entropies' error can be tenfold too, and isn't in the spread."}, "known_errors": ["Against measurements on small molecules, ωB97M-V missed three of our five marks. Its reaction enthalpies are off by 7 kJ/mol on average (8%) in 27 cases with no transition metal, which passed, and by 20 (24%) in 14 with one, which missed. Its 16 rates of abstraction are off threefold on average, which passed. Its 12 other rates are off twentyfold, and their changes between like cases by 106%, which missed. The worst are its only two of transition metals: Ti(NMe2)4 with NH3 is ten million times too slow, for no known reason, and Fe(CO)4 with H2, which changes spin, 20,000 times too fast. Its 20 activation energies are off by 7 kJ/mol (42%), which missed. In that order CCSD(T), which lacks that Ti case, is off by 6%, 16%, elevenfold, eightfold and 21%. Four more cases have no calculated rate. Nearly all the rates are of silanes and germanes, and none is of Mo, W, Ru, Rh or Ir, nor of an exchange between centres, a silylation, an addition to an oxo or a transfer of O.", "In 47 random cases with a rate, most of them small, a separate search from other random starts gave one over ten times higher in 1 (2%), by 300,000 times, and over ten times lower in 2.", "DFT refines only the potential's lowest saddle for a stage, unless that fails. "], "molecules": {"Pt(CH3)CpCl2": {"spin": "singlet", "reacting_bonds": ["Pt–C 2.05 Å, order 0.89"], "charges_e": ["Pt +0.51"], "dipole_D": 7.48, "symmetry_number": 1}, "HCl": {"spin": "singlet", "reacting_bonds": ["H–Cl 1.28 Å, order 0.99"], "dipole_D": 1.26, "symmetry_number": 1}, "PtCpCl3": {"spin": "singlet", "reacting_bonds": ["Pt–Cl 2.30 Å, order 0.83"], "charges_e": ["Pt +0.52"], "dipole_D": 9.6, "symmetry_number": 1}, "CH4": {"spin": "singlet", "reacting_bonds": ["H–C 1.10 Å, order 1.00"], "dipole_D": 0.0, "symmetry_number": 12}}, "reaction_enthalpy_at_298_K_kJ_mol": {"ωB97M-V": -11.8, "PW6B95-D3(BJ)": -20.5, "PBE0-D3(BJ)": -16.3, "r²SCAN-D4": -20.8, "CCSD(T)": -8.6, "range": "12.2 kJ/mol, 78% of their mean size", "signs": "agree"}, "of_which_zero_point_kJ_mol": 5.1, "ωB97M-V_reaction_free_energy_at_1_bar_kJ_mol": {"100 °C": -15.4, "200 °C": -16.0, "300 °C": -16.5, "400 °C": -16.8}, "paths": [{"whole_spin": "singlet", "tries": 312, "path": "The lowest found. A lower one may exist.", "stages": [{"imaginary_mode_cm-1": "82i", "enthalpy_over_the_free_reactants_at_298_K_kJ_mol": {"ωB97M-V": 166.6, "PW6B95-D3(BJ)": 149.8, "PBE0-D3(BJ)": 155.5, "r²SCAN-D4": 140.5, "range": "26.1 kJ/mol, 17% of their mean size", "signs": "agree"}, "of_which_zero_point_kJ_mol": 7.2, "entropy_at_298_K_J_mol_K": -127.2, "parting": ["Pt–C 2.83 Å, order 0.22", "H–Cl 2.62 Å, order 0.03"], "forming": ["Pt–Cl 3.64 Å, order 0.16", "H–C 1.13 Å, order 0.80"], "other_bonds_between_the_two": ["Pt–H 2.03 Å, order 0.17"], "charge_on_the_first_reactants_atoms_e": 0.59, "structure_Å": "Pt 0.00 0.00 0.00; C 0.89 0.57 2.63; H 0.91 1.64 2.37; H 0.49 0.39 3.63; H 1.87 0.10 2.51; C -1.70 -0.84 -1.07; H -2.63 -0.28 -1.15; C -0.52 -0.62 -1.90; H -0.44 0.06 -2.75; C 0.51 -1.55 -1.44; H 1.52 -1.62 -1.85; C 0.01 -2.23 -0.31; H 0.51 -2.91 0.37; C -1.37 -1.78 -0.08; H -1.94 -2.11 0.79; Cl 2.00 1.06 -0.32; Cl -1.05 2.01 0.29; Cl -0.38 -2.51 2.62; H 0.14 -0.01 2.03"}], "lowest_complexes_found": [{"what": "the reactants' complex", "enthalpy_over_the_free_reactants_at_298_K_kJ_mol": {"ωB97M-V": -31.7, "PW6B95-D3(BJ)": -31.6, "PBE0-D3(BJ)": -36.3, "r²SCAN-D4": -34.5, "range": "4.7 kJ/mol, 14% of their mean size", "signs": "agree"}, "entropy_at_298_K_J_mol_K": -128.2, "parting": ["Pt–C 2.06 Å, order 0.91", "H–Cl 1.31 Å, order 0.89"], "forming": ["Pt–Cl 4.08 Å, order 0.04", "H–C 3.23 Å, order 0.00"], "charge_on_the_first_reactants_atoms_e": 0.08}]}], "rates": {"°C": [100, 200, 300, 400], "log10_rate_constant_cm3_per_molecule_and_s": {"ωB97M-V": [-36.4, -31.4, -28.1, -25.8], "PW6B95-D3(BJ)": [-34.1, -29.5, -26.6, -24.5], "PBE0-D3(BJ)": [-34.9, -30.2, -27.1, -24.9], "r²SCAN-D4": [-32.8, -28.5, -25.7, -23.7], "range": [3.6, 2.9, 2.4, 2.1]}, "ωB97M-V_log10_chance_per_collision": [-27.0, -22.0, -18.8, -16.5], "ωB97M-V_limited_at_300_°C_by": "a saddle", "ωB97M-V_tunnelling_factor_at_the_highest_saddle": [1.0, 1.0, 1.0, 1.0]}, "run_times": ["search over shapes, conformers and spins, with the learned potential OrbMol-v2, 4 runs (2 to 17 atoms): 9 to 103 s each on 4 vCPUs (AMD EPYC, Intel Xeon).", "ωB97X-D3(BJ) relaxations and vibrations, and single points in four functionals, in PySCF, 2 runs (14 to 17 atoms): 2,143 to 2,950 s each on 8 vCPUs (AMD EPYC).", "ωB97X-D3(BJ) relaxations and vibrations, and single points in four functionals, in PySCF, 2 runs (2 to 5 atoms): 8 to 15 s each on 4 vCPUs (AMD EPYC).", "search for a reaction's path, with the learned potential OrbMol-v2, 2 runs (19 atoms): 578 to 980 s each on 16 vCPUs (Intel Xeon).", "ωB97X-D3(BJ) saddle search and vibrations, and single points in four functionals, in PySCF (19 atoms): 2,939 s on 8 vCPUs (AMD EPYC).", "ωB97X-D3(BJ) relaxation of a complex, its vibrations, and single points in four functionals, in PySCF (19 atoms): 3,253 s on 8 vCPUs (AMD EPYC).", "CCSD(T) in a triple-zeta basis, and MP2 in that and a quadruple-zeta one, in PySCF, 2 runs (14 to 17 atoms): 3,434 to 6,581 s each on 32 vCPUs (AMD EPYC, Intel Xeon).", "CCSD(T) in a triple-zeta basis, and MP2 in that and a quadruple-zeta one, in PySCF, 2 runs (2 to 5 atoms): 4 to 7 s each on 4 vCPUs (AMD EPYC)."]}